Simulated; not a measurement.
{"material": "Pm-3m LaCd(110) on Pnma LaCrO₃(100)", "family": "metals on semiconductors and insulators", "design": {"substrate": "LaCrO3", "film": "LaCd", "fit": 1}, "method": "One abrupt interface between two stoichiometric slabs in vacuum, at 0 K, with the film strained to the substrate. Indices are on the axes of each space group's standard setting. Each crystal was relaxed beforehand in r²SCAN+rVV10 in VASP. The learned potential PET-MAD ranked its faces and endings, and with D3 chose the arrangement, and but for magnetic metals and some other magnets set the film's thinning and inner displacements and each slab's far face, which DFT holds as they are. r²SCAN+rVV10 in our DFT code (PAW, 480 eV, dipole correction) relaxed up to 6 Å on each side of the interface, and the same atoms of each slab alone, for up to three pairs of endings. The values are those of the pair with the highest work of separation less the cost of its two cuts, which is the potential's less what the bare slabs gain in DFT. Band edges are those of the unstrained bulk crystals in HSE06, plus any spin–orbit shift from r²SCAN in VASP, lined up by the atoms' potentials in each slab's middle, and followed to the interface along any field there.", "check_against_measurements": {"summary": "The barriers were compared with published measurements on 249 pairs, whatever face was measured and with a pair's two barriers related by its measured gap, and were 0.45 eV off for electrons and 0.53 for holes (root mean square), with the largest misses on wide gaps. Their differences between two substrates under one metal beat predicting none, though for electrons only narrowly without the gaps of over 5 eV, but those between two metals on one substrate didn't: they were 0.44 eV off against 0.38, though 70% of those measured at 0.2 eV or more had the right sign. The works were compared with those of 62 pairs, mostly from liquid drops on ceramics or glass and then raised by 28% (the median by which the solid metals' calculated surface energies exceed their liquids' measured surface tensions), and were 0.76 J/m² too high on average, most of all on nitrides, SiC and diamond, and their differences were worse than predicting none (1.04 against 0.54 J/m²). The dipole is unchecked. Where two metals' barriers were calculated to differ by 0.65 eV or more, the measured difference was typically a third of that, so a ranking of metals is the calculation's, and may not hold in real contacts. The 25 electron barriers that were calculated at 0.6 eV or less, with 1.5 eV or more for holes, were 0.5 eV too low on average. About a fifth of the library was added after this comparison: most of its magnets, ordered alloys and semimetals, every crystal of over 24 atoms, and those with Pr, Nd or a noble gas. Eleven electron barriers with those metals, seven of them Cr's, were then 0.77 eV off, or 0.43 without Cr on BN, which was 2.2 eV too low. Three more were stopped unfinished.", "properties": {"electron barrier": {"bar": "missed, with an error in a change of substrate of 0.63 eV, against a bar of 0.40 and 1.31 for predicting no change", "least_change_taken_as_resolved": "0.65 eV"}, "hole barrier": {"bar": "missed, with an error in a change of substrate of 0.80 eV, against a bar of 0.40 and 1.71 for predicting no change", "least_change_taken_as_resolved": "0.8 eV"}}, "failed": {"a barrier's change between two metals on one substrate": "an error of 0.44 eV, against a bar of 0.40 and 0.38 for predicting no change", "work of separation": "an error in a change of 1.04 J/m², against a bar of 0.45 and 0.54 for predicting no change"}}, "known_limit": "Against measurements of liquid metals on crystals with a gap, this method's works of separation did worse than predicting no change. They are those of ideal, clean faces, and can be many times the measured ones, above all on diamond, SiC and nitrides.", "warnings": ["HSE06 can miss a magnet's gap by over 1 eV. It makes those of iron(III)'s and chromium(III)'s oxides too wide, and those of manganese(II)'s compounds too narrow.", "Nothing tests how far the two crystals would react in time, or whether this interface could be grown. Other faces, endings or oxygen contents can give very different values."], "caution": "Some of these results are doubtful; see the notes after them.", "substrate": {"formula": "LaCrO3", "space_group": "Pnma", "lattice_lengths_A": [5.47, 7.74, 5.513], "face": "(100)", "cells_in_the_ending": 1, "outer_planes_before_relaxing": "O₂, La₂Cr₂O₂ at 1.2 Å, O₄ at 2.6 Å (the cut goes through a plane of O₄, and leaves it partly filled, with O₂)", "on_the_relaxed_bare_face": "each element's outermost atom lies at a depth of 0.0 Å for O, 0.9 Å for La and 1.0 Å for Cr", "space_group_note": "The group is that without the spins. The cell was relaxed in a magnetic order of lower symmetry.", "hse06_gap_eV": 4.41, "r2scan_rvv10_gap_without_spin_orbit_coupling_eV": 2.45, "spin_orbit_coupling_included": false, "bare_ionisation_energy_eV": 6.35, "bare_electron_affinity_eV": 1.94}, "film": {"formula": "LaCd", "space_group": "Pm-3m", "lattice_lengths_A": [3.905, 3.905, 3.905], "face": "(110)", "cells_in_the_ending": 1, "outer_planes_before_relaxing": "LaCd, LaCd at 2.8 Å", "on_the_relaxed_bare_face": "each element's outermost atom lies at a depth of 0.0 Å for Cd and 0.1 Å for La", "note": "The lattice lengths are the unstrained crystal's, and the bare levels the strained film's.", "bare_work_function_eV": 3.4}, "fit": "2 cells of LaCd(110) on 1 of LaCrO₃(100), with [1-10] along [001], in 42.7 Å² and 90 atoms; the film is strained by −0.2% and −0.9% in the plane and +0.8% along its normal", "values": {"electron_barrier_eV": 1.16, "hole_barrier_eV": 3.24, "work_of_separation_J_per_m2": 2.48, "shortest_distance_across_A": 2.42, "interface_dipole_eV": 0.29}, "standard_errors": {"electron_barrier_eV": 0.01, "hole_barrier_eV": 0.01, "interface_dipole_eV": 0.03}, "definitions": {"electron_barrier_eV": "The substrate's conduction edge less the Fermi level.", "hole_barrier_eV": "The Fermi level less the substrate's valence edge.", "work_of_separation_J_per_m2": "The energy to part the interface into two relaxed slabs, with the film still strained.", "shortest_distance_across_A": "The shortest distance between an atom of the substrate and one of the film.", "interface_dipole_eV": "How far joining raises the film's levels against the substrate's, from where a common vacuum level puts them.", "standard_errors": "Rough allowances for tied endings, a field in a slab, charge in r²SCAN's bands or a semimetal's gap on the k-mesh. They aren't statistical, and leave out the method's own error."}, "search": ["the learned potential PET-MAD, with D3's dispersion, relaxed 32 placings of 2 pairs of endings, and has a work of separation of 2.26 J/m² for this one", "LaCrO₃ ends, before relaxing and in one cell of its face, in O₂, La₂Cr₂O₂ at 1.2 Å, O₄ at 2.6 Å (the cut goes through a plane of O₄, and leaves it partly filled, with O₂)", "LaCd ends, before relaxing and in one cell of its face, in LaCd, LaCd at 2.8 Å", "the potential has no spin, and was given Ga in place of Cr"], "other_endings": ["in the same DFT with LaCrO₃ ending in O₂, La₂Cr₂O₂ at 1.5 Å, O₄ at 2.9 Å (the cut goes through a plane of O₄, and leaves it partly filled, with O₂), which ranks 0.01 J/m² behind: electron barrier 1.19 eV, hole barrier 3.22 eV, dipole +0.34 eV and work of separation 2.49 J/m², with a bare ionisation energy of 6.27 eV for LaCrO₃ and La–O nearest across (its joined cell's furthest atom, of O, moved 2.86 Å; less sure, for a rearranged joined cell and a rearranged bare slab)", "another pair of endings ties with the first, in this ranking or in the potential's alone, so its values could have come first"], "bonding": "shortest distance across 2.42 Å (La–O, the film's atom first); contacts within 1.17 times their covalent radii and 0.7 Å of both atoms' shortest: La–O 14.1 per nm² at 2.42–2.64 Å, La–Cr 4.7 per nm² at 3.21 Å", "magnetism": ["bulk LaCrO₃ is antiferromagnetic, with 2.7 µB on Cr, which came lowest from 4 collinear starts in VASP's r²SCAN before it was relaxed, by 28 meV for each magnetic atom; longer and non-collinear orders weren't tried, and the real crystal's may differ", "in our DFT code's spheres, which differ from VASP's, its magnetic atoms nearest the interface have 2.5 µB on Cr, against 2.2 µB on Cr at the bare face; inside the slab they have 2.3 µB on Cr", "LaCrO₃'s cells are counted as magnetic ones, and its slab's moments needn't cancel", "LaCrO₃'s edges leave out spin–orbit coupling", "with spins started as in the bulk, the joined cell has 0.0 µB, and its parts 0.0"], "moments_of_the_structures_atoms_bohr_magnetons": [-0.04, 0.04, -0.0, 0.0, 2.25, -2.24, 0.0, -0.0, -0.01, 0.0, 0.0, -0.0, 0.0, 0.0, -2.29, 2.29, -0.0, 0.0, 0.0, -0.0, -0.01, 0.01, -0.0, -0.0, 2.32, -2.32, 0.0, -0.0, -0.0, 0.0, 0.0, -0.0, 0.0, 0.0, -2.32, 2.32, 0.0, -0.0, 0.0, -0.0, -0.0, 0.0, 0.0, -0.0, 2.31, -2.31, 0.0, 0.0, 0.0, -0.0, 0.0, -0.0, 0.0, 0.0, -2.28, 2.28, 0.0, 0.0, -0.0, 0.0, -0.0, 0.0, 0.0, 0.0, 2.5, -2.5, 0.0, 0.0, -0.0, 0.0, 0.0, 0.01, -0.0, -0.0, -0.01, -0.0, -0.0, -0.0, 0.0, 0.01, 0.0, -0.01, 0.0, 0.0, 0.0, 0.0, 0.01, 0.0, 0.0, -0.01], "structure": {"cell_A": [[5.513, 0.0, 0.0], [0.0, 7.74, 0.0], [0.0, 0.0, 44.8]], "symbols": "O O La O Cr Cr O La O O O O La O Cr Cr O La O O O O La O Cr Cr O La O O O O La O Cr Cr O La O O O O La O Cr Cr O La O O O O La O Cr Cr O La O O O O La O Cr Cr O La O O La Cd La Cd La Cd La Cd La Cd La Cd La Cd La Cd La Cd La Cd", "substrate_atoms": 70, "positions_from_the_learned_potential_A": [[3.78, 0.08, 6.74], [3.78, 3.79, 6.74], [2.92, 5.81, 7.6], [0.41, 1.94, 7.58], [5.37, 3.8, 7.78], [5.37, 0.08, 7.78], [5.37, 5.8, 7.76], [2.81, 1.94, 7.8], [1.53, 7.53, 8.85], [1.53, 4.08, 8.86], [4.35, 0.26, 9.37], [4.34, 3.6, 9.37], [0.09, 5.8, 10.3], [2.4, 1.93, 10.46], [2.76, 3.86, 10.46], [2.76, 0.01, 10.46], [3.11, 5.8, 10.44], [0.0, 1.93, 10.65], [1.26, 7.45, 11.72], [1.26, 4.16, 11.72], [4.0, 0.29, 12.0], [4.0, 3.58, 12.0], [2.73, 5.8, 13.12], [0.38, 1.94, 13.19], [0.0, 3.87, 13.24], [0.0, 0.0, 13.24], [5.13, 5.8, 13.28], [2.78, 1.94, 13.35], [1.51, 7.45, 14.47], [1.51, 4.16, 14.47], [4.27, 0.29, 14.73], [4.27, 3.58, 14.73], [0.03, 5.8, 15.86], [2.37, 1.94, 15.93], [2.76, 3.87, 15.97], [2.76, 0.0, 15.97], [3.14, 5.8, 16.01], [5.49, 1.94, 16.08], [1.25, 7.45, 17.21], [1.25, 4.16, 17.21], [4.0, 0.29, 17.47], [4.0, 3.58, 17.47], [2.73, 5.8, 18.59], [0.38, 1.94, 18.66], [0.0, 3.87, 18.71], [0.0, 0.0, 18.71], [5.13, 5.8, 18.75], [2.78, 1.94, 18.82], [1.49, 7.47, 19.98], [1.48, 4.14, 19.98], [4.26, 0.28, 20.23], [4.26, 3.59, 20.23], [0.05, 5.8, 21.41], [2.44, 1.94, 21.47], [2.76, 3.89, 21.42], [2.75, 7.73, 21.42], [3.12, 5.81, 21.51], [5.5, 1.94, 21.57], [1.29, 7.53, 22.75], [1.31, 4.08, 22.76], [4.02, 0.21, 22.98], [4.04, 3.67, 22.97], [2.73, 5.81, 23.99], [0.3, 1.93, 24.16], [5.41, 3.87, 24.39], [5.41, 7.74, 24.37], [5.32, 5.8, 24.19], [2.71, 1.95, 24.03], [1.58, 7.63, 25.49], [1.58, 3.97, 25.5], [0.49, 5.81, 38.06], [3.24, 0.0, 37.87], [3.24, 5.8, 35.18], [0.48, 0.01, 35.39], [0.48, 5.81, 32.49], [3.24, 0.0, 32.49], [3.42, 5.8, 29.77], [0.69, 0.01, 29.69], [0.6, 5.8, 26.77], [3.55, 0.06, 27.02], [0.49, 1.94, 38.06], [3.24, 3.87, 37.87], [3.24, 1.93, 35.18], [0.48, 3.88, 35.39], [0.48, 1.94, 32.49], [3.24, 3.87, 32.49], [3.42, 1.93, 29.79], [0.69, 3.87, 29.69], [0.63, 1.93, 26.73], [3.55, 3.8, 27.02]], "relaxed_positions_A": [[3.78, 0.08, 6.74], [3.78, 3.79, 6.74], [2.92, 5.81, 7.6], [0.41, 1.94, 7.58], [5.37, 3.8, 7.78], [5.37, 0.08, 7.78], [5.37, 5.8, 7.76], [2.81, 1.94, 7.8], [1.53, 7.53, 8.85], [1.53, 4.08, 8.86], [4.35, 0.26, 9.37], [4.34, 3.6, 9.37], [0.09, 5.8, 10.3], [2.4, 1.93, 10.46], [2.76, 3.86, 10.46], [2.76, 0.01, 10.46], [3.11, 5.8, 10.44], [0.0, 1.93, 10.65], [1.26, 7.45, 11.72], [1.26, 4.16, 11.72], [4.0, 0.29, 12.0], [4.0, 3.58, 12.0], [2.73, 5.8, 13.12], [0.38, 1.94, 13.19], [0.0, 3.87, 13.24], [0.0, 0.0, 13.24], [5.13, 5.8, 13.28], [2.78, 1.94, 13.35], [1.51, 7.45, 14.47], [1.51, 4.16, 14.47], [4.27, 0.29, 14.73], [4.27, 3.58, 14.73], [0.03, 5.8, 15.86], [2.37, 1.94, 15.93], [2.76, 3.87, 15.97], [2.76, 0.0, 15.97], [3.14, 5.8, 16.01], [5.49, 1.94, 16.08], [1.25, 7.45, 17.21], [1.25, 4.16, 17.21], [4.0, 0.29, 17.47], [4.0, 3.58, 17.47], [2.73, 5.8, 18.59], [0.38, 1.94, 18.66], [0.0, 3.87, 18.71], [0.0, 0.0, 18.71], [5.13, 5.8, 18.75], [2.78, 1.94, 18.82], [1.52, 7.47, 19.92], [1.51, 4.14, 19.92], [4.28, 0.29, 20.22], [4.28, 3.58, 20.22], [0.03, 5.8, 21.34], [2.39, 1.94, 21.43], [2.74, 3.88, 21.42], [2.74, 7.73, 21.42], [3.11, 5.81, 21.46], [5.48, 1.93, 21.55], [1.23, 7.49, 22.65], [1.24, 4.12, 22.65], [3.93, 0.21, 22.97], [3.94, 3.65, 22.97], [2.73, 5.81, 24.0], [0.21, 1.94, 24.17], [5.42, 3.88, 24.25], [5.42, 7.73, 24.25], [5.17, 5.8, 24.25], [2.7, 1.94, 24.09], [1.44, 7.62, 25.46], [1.45, 3.99, 25.46], [0.44, 5.81, 38.1], [3.2, 0.0, 37.9], [3.19, 5.8, 35.21], [0.44, 0.01, 35.43], [0.44, 5.81, 32.52], [3.2, 0.0, 32.52], [3.33, 5.81, 29.77], [0.58, 0.01, 29.65], [0.49, 5.8, 26.76], [3.41, 0.06, 27.05], [0.44, 1.94, 38.1], [3.2, 3.87, 37.9], [3.19, 1.93, 35.21], [0.44, 3.88, 35.43], [0.44, 1.94, 32.52], [3.2, 3.87, 32.52], [3.33, 1.94, 29.78], [0.6, 3.86, 29.66], [0.51, 1.93, 26.73], [3.4, 3.82, 27.05]], "largest_force_eV_per_A": 0.065}, "notes_on_the_results": {"warnings": ["The slab of LaCrO₃ carries a field, by which its levels are put 0.18 eV lower at the interface than in its middle. The values are less sure for that.", "LaCrO₃'s bare levels, and so the dipole, are those of its partly filled plane, and may be far from a real surface's. So may the line-up, where the crystals hardly bond."]}, "run_times": ["structure search with the learned potential PET-MAD and D3 (90 atoms): 215 s on 16 vCPUs (AMD EPYC).", "r²SCAN+rVV10 potentials and edges of a bulk crystal in our DFT code (20 atoms): 41 s on 16 vCPUs (Intel Xeon).", "HSE06 band edges of a bulk crystal in our DFT code (20 atoms): 23 s on 16 vCPUs (AMD EPYC).", "r²SCAN+rVV10 relaxation of a slab in our DFT code, 5 runs (20 to 90 atoms): 49 to 3,093 s each on 16 vCPUs (AMD EPYC, Intel Xeon).", "r²SCAN+rVV10 single point of a slab in our DFT code (90 atoms): 20,745 s on 16 vCPUs (Intel Xeon).", "r²SCAN+rVV10 single point of a slab in our DFT code, 4 runs (20 to 90 atoms): 29 to 2,041 s each on 16 vCPUs (AMD EPYC, Intel Xeon)."]}